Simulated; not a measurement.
{"property": "how strain changes a point defect's energies", "host": "zircon-type ZrSiO4", "formula": "ZrSiO4", "defect": "a vacancy of O paired with an interstitial H", "symbol": "v_O–H_i", "method": "Plane-wave PAW DFT, in a supercell of 180 sites with one k-point away from Γ, Gaussian smearing of 0.01 eV and no symmetry, at 0 K and without vibrations, dispersion or spin–orbit coupling. Each charge starts from its own lowest site, structure and spin, which a search of many sites, rebonded shapes and random moves had found in r²SCAN and HSE06, without strain and with an older build. HSE06 relaxed the atoms to 0.005 eV/Å without strain, and to 0.01 at each strain of the series. DD-r²SCAN and r²SCAN each moved the atoms again, without strain. Each method has its own lattice and elastic constants, and its cutoff's middle is 510 eV in HSE06, 570 eV in DD-r²SCAN and 570 eV in r²SCAN. DD-r²SCAN is a dielectric-dependent global hybrid on r²SCAN, whose 25.7% of exact exchange is the inverse of r²SCAN's optical permittivity. Each relaxed cell was searched for lower electronic states, with an open shell's net spin held. A strained one starts from the unstrained structure and magnetic order, so another form may come lower under strain. Dipoles come from the stress less the perfect supercell's, averaged over the defect's own symmetry. Charged formation energies have Kumagai and Oba's correction, with r²SCAN's static permittivity and its slope in the strain. Their dipoles take the band edge's own slope, in place of the program's estimated offset.", "known_error": "Against measurements, and as a share of their mean size, HSE06 missed the volumes of 12 dopants in Si, Ge, GaAs and diamond by 20% on average, the pressure shifts of 16 levels in Si, Ge, GaAs and InP by 19%, and the traceless dipoles of 6 defects in Si and diamond by 26%, with every clear sign right. Most of those levels' shifts are largely the band's own. No other host was checked, and so no oxide or nitride.", "definitions": "Strain and stress are positive in tension. The conventional cell's a lies along x and its b in the plane of x and y, and tensors are listed as xx, yy, zz, yz, xz and xy. The elastic dipole is minus the formation energy's slope in the strain, with the atoms' chemical potentials fixed. The relaxation volume is that energy's slope in the pressure, where 1 Å³ is 6.24 meV/GPa. It's the crystal's change of volume at a fixed number of sites. An atom's listed neighbours are only its nearest, and may leave out bonds that are over about a tenth longer. So these volumes and the series leave out the new site that a vacancy's atom may take elsewhere, which its formation volume and enthalpy would include. A charged defect's values depend on where its electrons go, and have the Fermi level tied to the valence band's top unless they name the conduction band. Where a strain splits either edge, dipoles and slopes take its mean, while the series takes the highest valence state and the lowest conduction one. Under biaxial strain the crystal is a film on the named plane with a free face, and under uniaxial stress a bar along the named direction with free sides, both by linear elasticity. Slopes are for the printed orientation under each equivalent plane or direction. The series takes at each sign the one that lowers the energy most, as if the defect could turn. Each charge is oriented and turned by itself, so the difference of two charges' printed slopes needn't be a level's. The values hold only for the printed form and its copies under the host's symmetry. Any form on an unlike site or along an unlike bond wasn't strained, though it can lie close in energy and have slopes of the other sign.", "notes": ["By the search it can also take the charge +1 and +3, at which it wasn't strained.", "All the methods share a supercell and k-point that needn't have the host's symmetry. Where an unpaired electron has nearly equal orbitals to choose from, that can pick one or turn the dipole."], "host_crystal": {"space_group": "I4_1/amd", "a_b_c_Å": {"HSE06": [6.616, 6.616, 5.966], "DD-r²SCAN": [6.585, 6.585, 5.952], "r²SCAN": [6.623, 6.623, 5.988]}, "volume_per_atom_Å3": {"HSE06": 10.88, "DD-r²SCAN": 10.75, "r²SCAN": 10.94}, "bulk_modulus_GPa": {"HSE06": 223, "DD-r²SCAN": 238, "r²SCAN": 223}, "elastic_constants_in_HSE06_GPa": {"C11": 415, "C12": 65, "C13": 156, "C33": 491, "C44": 111, "C66": 50}, "band_gap_eV": {"HSE06": 6.49, "DD-r²SCAN": 7.79, "r²SCAN": 5.24}, "gap_under_pressure_meV_per_GPa": {"HSE06": 27.5, "DD-r²SCAN": 26.8, "r²SCAN": 27.6}, "dipole_to_add_per_unit_charge_for_the_conduction_band_in_HSE06_eV": [6.3, 6.3, 5.6, 0.0, 0.0, 0.0]}, "states": [{"charge": -1, "net_spin_μB": 0, "structure_in_HSE06": {"point_group_within_0.1_Å": "1", "in_words": "One H lies between the sites, with 2 Zr at 1.92 to 2.05 Å, 2 O at 2.18 to 2.20 Å and 1 Si at 2.19 Å. A site of O, which in the perfect crystal has 3 neighbours at a mean 2.01 Å, is empty, with 1 Si at 1.38 Å, 1 Zr at 1.84 Å and 1 Zr at 2.25 Å from its middle. The host's other largest moves are Si by 0.34 Å.", "nearest_atoms_Å": ["H -0.07 -0.46 0.29", "Si 0.97 0.58 -1.33", "Zr -1.74 0.45 0.05", "Zr 1.25 0.40 1.62", "O 1.42 -1.72 1.27", "O -0.80 0.59 2.08"]}, "Bader_charges_and_volumes_in_HSE06": "H -0.51 e and 5.9 Å³; the perfect host's O -1.53 e and 13.3 Å³; the perfect host's Si +3.30 e and 2.8 Å³; the perfect host's Zr +2.81 e and 9.5 Å³", "elastic_dipole_eV": {"HSE06": [-7.5, 2.6, 2.6, -3.1, 0.9, -0.6], "DD-r²SCAN": [-8.4, 2.5, 2.8, -3.2, 1.1, -0.6], "r²SCAN": [-7.7, 2.8, 2.5, -3.1, 0.8, -0.5]}, "relaxation_volume_Å3": {"HSE06": -1.0, "DD-r²SCAN": -1.2, "r²SCAN": -1.0}, "relaxation_volume_with_the_Fermi_level_at_the_conduction_band_Å3": {"HSE06": -5.4, "DD-r²SCAN": -5.5, "r²SCAN": -5.4}, "slopes_of_the_formation_energy": {"meV_per_%_of_biaxial_strain": {"(0 0 1)": {"HSE06": 66, "DD-r²SCAN": 77, "r²SCAN": 65}}, "meV_per_%_of_strain_under_uniaxial_stress": {"[1 0 0]": {"HSE06": 84, "DD-r²SCAN": 93, "r²SCAN": 86}, "[0 1 0]": {"HSE06": -22, "DD-r²SCAN": -21, "r²SCAN": -23}}}}, {"charge": -2, "net_spin_μB": 1, "structure_in_HSE06": {"point_group_within_0.04_Å": "1", "in_words": "One H lies between the sites, with 1 Zr at 1.87 Å, 1 Si at 2.00 Å, 1 Zr at 2.03 Å and 1 O at 2.12 Å. A site of O, which in the perfect crystal has 3 neighbours at a mean 2.01 Å, is empty, with 1 Si at 1.36 Å, 1 Zr at 1.55 Å and 1 Zr at 2.22 Å from its middle. The host's other largest moves are Zr by 0.58 Å and Si by 0.34 Å. The largest moments, in μB, are 0.44 on Zr and 0.23 on Zr.", "nearest_atoms_Å": ["H 0.03 -0.48 0.23", "Si 0.85 0.56 -1.26", "Zr -1.56 0.48 0.03", "Zr 1.13 0.45 1.66", "O 1.34 -1.71 1.35"]}, "Bader_charges_and_volumes_in_HSE06": "H -0.54 e and 5.6 Å³", "elastic_dipole_eV": {"HSE06": [-1.2, 6.3, 10.4, -2.4, 0.4, -0.5], "DD-r²SCAN": [-2.4, 6.2, 10.8, -2.5, 0.5, -0.5], "r²SCAN": [-2.3, 5.9, 10.1, -2.4, 0.5, -0.4]}, "relaxation_volume_Å3": {"HSE06": 3.0, "DD-r²SCAN": 2.6, "r²SCAN": 2.6}, "relaxation_volume_with_the_Fermi_level_at_the_conduction_band_Å3": {"HSE06": -5.8, "DD-r²SCAN": -6.0, "r²SCAN": -6.3}, "slopes_of_the_formation_energy": {"meV_per_%_of_biaxial_strain": {"(0 0 1)": {"HSE06": 15, "DD-r²SCAN": 30, "r²SCAN": 29}}, "meV_per_%_of_strain_under_uniaxial_stress": {"[1 0 0]": {"HSE06": 46, "DD-r²SCAN": 59, "r²SCAN": 57}, "[0 1 0]": {"HSE06": -32, "DD-r²SCAN": -31, "r²SCAN": -29}}}}, {"charge": -3, "net_spin_μB": 0, "structure_in_HSE06": {"point_group_within_0.1_Å": "1", "in_words": "One H lies between the sites, with 1 Si at 1.77 Å, 1 Zr at 1.88 Å and 1 Zr at 2.19 Å. A site of O, which in the perfect crystal has 3 neighbours at a mean 2.01 Å, is empty, with 1 Si at 1.28 Å, 1 Zr at 1.45 Å and 1 Zr at 2.18 Å from its middle. The host's other largest moves are Zr by 0.69 Å and Si by 0.41 Å.", "nearest_atoms_Å": ["H 0.07 -0.52 0.11", "Si 0.76 0.59 -1.08", "Zr -1.50 0.52 0.13", "Zr 1.08 0.53 1.74"]}, "Bader_charges_and_volumes_in_HSE06": "H -0.59 e and 5.6 Å³", "elastic_dipole_eV": {"HSE06": [4.4, 10.5, 15.7, -1.6, 0.3, 0.1], "DD-r²SCAN": [3.2, 10.2, 16.5, -1.6, 0.5, 0.2], "r²SCAN": [3.0, 10.0, 15.6, -1.5, 0.4, 0.2]}, "relaxation_volume_Å3": {"HSE06": 6.5, "DD-r²SCAN": 5.9, "r²SCAN": 6.0}, "relaxation_volume_with_the_Fermi_level_at_the_conduction_band_Å3": {"HSE06": -6.7, "DD-r²SCAN": -7.0, "r²SCAN": -7.2}, "slopes_of_the_formation_energy": {"meV_per_%_of_biaxial_strain": {"(0 0 1)": {"HSE06": -49, "DD-r²SCAN": -30, "r²SCAN": -29}}, "meV_per_%_of_strain_under_uniaxial_stress": {"[1 0 0]": {"HSE06": 8, "DD-r²SCAN": 22, "r²SCAN": 23}, "[0 1 0]": {"HSE06": -55, "DD-r²SCAN": -51, "r²SCAN": -51}}}}], "levels": [{"transition": "(-1/-2)", "above_the_valence_band_eV": {"HSE06": 5.59, "DD-r²SCAN": 6.35, "r²SCAN": 4.73}, "growth_of_its_distance_from_the_valence_band_meV_per_GPa": {"HSE06": 25, "DD-r²SCAN": 23, "r²SCAN": 22}, "growth_of_its_distance_from_the_conduction_band_meV_per_GPa": {"HSE06": 2, "DD-r²SCAN": 4, "r²SCAN": 5}}, {"transition": "(-2/-3)", "notes": ["In r²SCAN it lies outside the gap."], "above_the_valence_band_eV": {"HSE06": 6.18, "DD-r²SCAN": 7.05, "r²SCAN": 5.33}, "growth_of_its_distance_from_the_valence_band_meV_per_GPa": {"HSE06": 22, "DD-r²SCAN": 21, "r²SCAN": 22}, "growth_of_its_distance_from_the_conduction_band_meV_per_GPa": {"HSE06": 5, "DD-r²SCAN": 6, "r²SCAN": 6}}], "agreement_of_the_methods": "Each of the defect's volumes and slopes has 3 methods. Of the 19 that aren't close to zero, they agree on every sign, and their range is a median 12% of the largest size. They agree on the order of the charges' volumes.", "series_in_HSE06": {"hydrostatic_pressure": {"volume_change_%": [-1.5, 0.0, 1.5], "pressure_GPa": [3.49, 0.0, -3.21], "band_gap_eV": [6.585, 6.493, 6.4], "charge_-1": {"change_in_formation_energy_meV": [-32, 0, 12], "mean_distance_from_H_to_its_2_nearest_Zr_Å": [1.986, 1.987, 1.988], "mean_distance_from_an_empty_site_of_O_to_its_neighbours_Å": [1.809, 1.822, 1.835]}, "charge_-2": {"change_in_formation_energy_meV": [48, 0, -76], "mean_distance_from_H_to_its_2_nearest_Zr_Å": [1.955, 1.949, 1.943], "mean_distance_from_an_empty_site_of_O_to_its_neighbours_Å": [1.702, 1.711, 1.719]}, "charge_-3": {"change_in_formation_energy_meV": [120, 0, -153], "mean_distance_from_H_to_its_1_nearest_Si_Å": [1.749, 1.766, 1.787], "mean_distance_from_an_empty_site_of_O_to_its_neighbours_Å": [1.628, 1.634, 1.64]}, "(-1/-2)_above_the_valence_band_eV": [5.667, 5.586, 5.498], "(-2/-3)_above_the_valence_band_eV": [6.256, 6.184, 6.107]}, "biaxial_strain_on_(0 0 1)": {"strain_%": [-2.0, -1.0, 0.0, 1.0, 2.0], "stress_GPa": [-8.5, -4.03, 0.0, 3.61, 6.8], "volume_change_per_unit_strain": 1.37, "band_gap_eV": [6.677, 6.583, 6.493, 6.401, 6.307], "rise_of_the_valence_top_beyond_its_mean_slope_meV": [0, 2, 0, 2, 7], "charge_-1": {"change_in_formation_energy_meV": [-211, -88, 0, 45, 53], "mean_distance_from_H_to_its_2_nearest_Zr_Å": [1.946, 1.967, 1.987, 2.006, 2.021], "mean_distance_from_an_empty_site_of_O_to_its_neighbours_Å": [1.81, 1.815, 1.822, 1.831, 1.841]}, "charge_-2": {"change_in_formation_energy_meV": [-102, -36, 0, -8, -53], "mean_distance_from_H_to_its_2_nearest_Zr_Å": [1.946, 1.948, 1.949, 1.95, 1.954], "mean_distance_from_an_empty_site_of_O_to_its_neighbours_Å": [1.709, 1.71, 1.711, 1.71, 1.708]}, "charge_-3": {"change_in_formation_energy_meV": [19, 23, 0, -74, -189], "mean_distance_from_H_to_its_1_nearest_Si_Å": [1.739, 1.753, 1.766, 1.778, 1.796], "mean_distance_from_an_empty_site_of_O_to_its_neighbours_Å": [1.633, 1.633, 1.634, 1.634, 1.634]}, "(-1/-2)_above_the_valence_band_eV": [5.696, 5.638, 5.586, 5.533, 5.48], "(-2/-3)_above_the_valence_band_eV": [6.304, 6.243, 6.184, 6.118, 6.048]}, "uniaxial_stress_along_[1 0 0]_unless_another_is_named": {"strain_%": [-1.0, 0.0, 1.0], "stress_GPa": [-3.79, 0.0, 3.49], "volume_change_per_unit_strain": 0.65, "band_gap_eV": [6.536, 6.493, 6.449], "charge_-1": {"direction": ["[1 0 0]", null, "[0 1 0]"], "change_in_formation_energy_meV": [-94, 0, -28], "mean_distance_from_H_to_its_2_nearest_Zr_Å": [1.979, 1.987, 1.996], "mean_distance_from_an_empty_site_of_O_to_its_neighbours_Å": [1.816, 1.822, 1.822]}, "charge_-2": {"direction": ["[1 0 0]", null, "[0 1 0]"], "change_in_formation_energy_meV": [-59, 0, -39], "mean_distance_from_H_to_its_2_nearest_Zr_Å": [1.949, 1.949, 1.951], "mean_distance_from_an_empty_site_of_O_to_its_neighbours_Å": [1.71, 1.711, 1.71]}, "charge_-3": {"direction": ["[1 0 0]", null, "[0 1 0]"], "change_in_formation_energy_meV": [-24, 0, -65], "mean_distance_from_H_to_its_1_nearest_Si_Å": [1.766, 1.766, 1.779], "mean_distance_from_an_empty_site_of_O_to_its_neighbours_Å": [1.633, 1.634, 1.633]}, "(-1/-2)_above_the_valence_band_eV": [5.621, 5.586, 5.576], "(-2/-3)_above_the_valence_band_eV": [6.219, 6.184, 6.158]}}, "run_times": ["HSE06 relaxation and search for lower states of the perfect supercell, in the DFT code (180 atoms): 40 s on one H100.", "HSE06 relaxation and search for lower states, in the DFT code, 3 runs (180 atoms): 34 to 43 s each on one H200.", "HSE06 relaxations and searches for lower states under strain of the perfect supercell, in the DFT code, 4 runs (180 atoms): 57 to 122 s each on one H200.", "HSE06 relaxations and searches for lower states under strain, in the DFT code, 3 runs (180 atoms): 253 to 271 s each on one H200.", "DD-r²SCAN relaxation and search for lower states of the perfect supercell, in the DFT code (180 atoms): 60 s on one H100.", "DD-r²SCAN relaxation and search for lower states, in the DFT code, 3 runs (180 atoms): 57 to 72 s each on one H200.", "r²SCAN relaxation and search for lower states of the perfect supercell, in the DFT code (180 atoms): 416 s on 8 vCPUs (AMD EPYC).", "r²SCAN relaxation and search for lower states, in the DFT code, 3 runs (180 atoms): 407 to 848 s each on 8 vCPUs (AMD EPYC, Intel Xeon)."]}